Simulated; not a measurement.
{"series": "Ordered monolayers: R–PO(OH)₂ → RPO₃H* + H*; bare rutile TiO₂(110); 2.09 molecules per nm²", "what_changes": "the tail", "about": "These values are gathered from the members' own records, and the series may have further members that aren't given here. A pair of members is compared in the methods that have both. The methods disagree on it if two put it in opposite orders, each by more than any stated margin, and it's otherwise too close to tell if one is within that margin. Signs are counted likewise. A percentage is null where the mean size is within the margin. Agreement between methods doesn't show that they're right.", "quantities": [{"quantity": "the energy of the equation, per molecule, in eV", "methods_and_checks": ["Plane-wave PAW DFT in VASP 6.6.1, at 0 K with no vibrations. rev-vdW-DF2 relaxed the structures, and r²SCAN+rVV10, optB88-vdW and BEEF-vdW are single points on those. These calculations missed our marks against measured monolayers, as their changes of work function are off by 69 to 87%, mostly too negative, and their energies are unchecked. A second, harder search of 55 random layers found a packing over 0.1 eV lower for 3 of them, by up to 0.3 eV (16%). It moved their changes of work function, which depend strongly on the packing, by about 0.14 eV (12%) on average, and by up to 1.6 eV."], "members": [{"member": "R = 1H,1H,2H,2H-perfluorohexyl", "rev-vdW-DF2": -3.07, "r²SCAN+rVV10": -3.46, "optB88-vdW": -3.45, "BEEF-vdW": -2.41}, {"member": "R = 1H,1H,2H,2H-perfluorodecyl", "rev-vdW-DF2": -3.28, "r²SCAN+rVV10": -3.75, "optB88-vdW": -3.86, "BEEF-vdW": -2.75}], "agreement": {"margin": 0.1, "all methods": {"on_each_member's_sign": {"agree": 2, "disagree": 0}, "on_each_pair's_order": {"agree": 1, "disagree": 0}}, "r²SCAN+rVV10 against rev-vdW-DF2": {"on_each_member's_sign": {"agree": 2, "disagree": 0}, "on_each_pair's_order": {"agree": 1, "disagree": 0}, "mean_difference": -0.43, "mean_absolute_difference_as_percent_of_the_mean_size": 13.5, "mean_absolute_difference_in_changes_between_members_as_percent_of_their_mean_size": 38.1}, "optB88-vdW against rev-vdW-DF2": {"on_each_member's_sign": {"agree": 2, "disagree": 0}, "on_each_pair's_order": {"agree": 1, "disagree": 0}, "mean_difference": -0.48, "mean_absolute_difference_as_percent_of_the_mean_size": 15.1, "mean_absolute_difference_in_changes_between_members_as_percent_of_their_mean_size": 95.2}, "BEEF-vdW against rev-vdW-DF2": {"on_each_member's_sign": {"agree": 2, "disagree": 0}, "on_each_pair's_order": {"agree": 1, "disagree": 0}, "mean_difference": 0.595, "mean_absolute_difference_as_percent_of_the_mean_size": 18.7, "mean_absolute_difference_in_changes_between_members_as_percent_of_their_mean_size": 61.9}}}, {"quantity": "the change of work function, in eV", "methods_and_checks": ["Plane-wave PAW DFT in VASP 6.6.1, at 0 K with no vibrations. rev-vdW-DF2 relaxed the structures, and r²SCAN+rVV10, optB88-vdW and BEEF-vdW are single points on those. These calculations missed our marks against measured monolayers, as their changes of work function are off by 69 to 87%, mostly too negative, and their energies are unchecked. A second, harder search of 55 random layers found a packing over 0.1 eV lower for 3 of them, by up to 0.3 eV (16%). It moved their changes of work function, which depend strongly on the packing, by about 0.14 eV (12%) on average, and by up to 1.6 eV."], "members": [{"member": "R = 1H,1H,2H,2H-perfluorohexyl", "rev-vdW-DF2": 0.0, "r²SCAN+rVV10": 0.01, "optB88-vdW": 0.01, "BEEF-vdW": 0.07}, {"member": "R = 1H,1H,2H,2H-perfluorodecyl", "rev-vdW-DF2": -0.08, "r²SCAN+rVV10": -0.07, "optB88-vdW": -0.07, "BEEF-vdW": -0.01}], "agreement": {"margin": 0.3, "all methods": {"on_each_member's_sign": {"agree": 0, "disagree": 0, "too_close_to_tell": 2}, "on_each_pair's_order": {"agree": 0, "disagree": 0, "too_close_to_tell": 1}}, "r²SCAN+rVV10 against rev-vdW-DF2": {"on_each_member's_sign": {"agree": 0, "disagree": 0, "too_close_to_tell": 2}, "on_each_pair's_order": {"agree": 0, "disagree": 0, "too_close_to_tell": 1}, "mean_difference": 0.01, "mean_absolute_difference_as_percent_of_the_mean_size": null, "mean_absolute_difference_in_changes_between_members_as_percent_of_their_mean_size": null}, "optB88-vdW against rev-vdW-DF2": {"on_each_member's_sign": {"agree": 0, "disagree": 0, "too_close_to_tell": 2}, "on_each_pair's_order": {"agree": 0, "disagree": 0, "too_close_to_tell": 1}, "mean_difference": 0.01, "mean_absolute_difference_as_percent_of_the_mean_size": null, "mean_absolute_difference_in_changes_between_members_as_percent_of_their_mean_size": null}, "BEEF-vdW against rev-vdW-DF2": {"on_each_member's_sign": {"agree": 0, "disagree": 0, "too_close_to_tell": 2}, "on_each_pair's_order": {"agree": 0, "disagree": 0, "too_close_to_tell": 1}, "mean_difference": 0.07, "mean_absolute_difference_as_percent_of_the_mean_size": null, "mean_absolute_difference_in_changes_between_members_as_percent_of_their_mean_size": null}}}]}